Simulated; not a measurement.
{"material": "amorphous Al₄₈Si₄₀La₁₂ oxide", "family": "silicate, aluminate and oxynitride glasses", "design": {"Al": 48, "Mg": 0, "Sr": 0, "La": 12, "Y": 0, "Sc": 0, "Ta": 0, "Ti": 0, "nitrogen": 0}, "nominal_atomic_percent": {"Al": 17.78, "Si": 14.81, "La": 4.44, "O": 62.96}, "method": "One small cell of this glass, which a learned potential quenched from the melt. r²SCAN in the DFT code relaxed the atoms without spin, in a cell whose volume the potential had set, and HSE06 was run on the result. A gap lies between a cell's highest filled and lowest empty levels at Γ, so tail and defect states count. The formation energy is from the elements' crystals and O₂ and N₂ molecules, with no correction. The quench is many orders of magnitude faster than any real melt's, and the glass has no hydrogen or pores, so a deposited film may be denser or lighter. This composition may crystallise or unmix when it is really melted.", "check_against_measurements": "None of these values has been checked against measurements.", "atoms_in_the_cell": {"Al": 15, "La": 3, "O": 51, "Si": 12}, "shows_crystalline_order": false, "formation_energy_ev_per_atom": -3.099, "r2scan_gap_ev": 3.95, "hse06_gap_ev": 5.416, "relaxation": {"converged": true, "steps": 8, "energy_change_ev": -0.096, "largest_force_left_ev_per_angstrom": 0.031}, "structure_from_the_learned_potential": {"cubic_cell_side_angstrom": 10.287, "positions_angstrom": {"Al": [[0.463, 7.694, 2.712], [4.798, 4.141, 4.153], [9.024, 4.122, 5.291], [4.515, 7.386, 7.008], [5.963, 8.43, 0.256], [2.732, 8.545, 9.564], [0.626, 6.098, 10.24], [3.642, 0.385, 0.507], [4.674, 0.394, 6.297], [3.147, 5.34, 9.607], [0.611, 3.174, 0.398], [9.78, 6.263, 7.269], [0.819, 0.145, 1.202], [5.854, 5.777, 9.433], [10.121, 0.375, 5.817]], "La": [[7.445, 9.253, 7.596], [8.191, 5.699, 2.213], [2.037, 3.503, 6.378]], "O": [[3.292, 3.808, 8.572], [4.451, 2.771, 3.192], [1.629, 4.593, 0.162], [10.223, 6.537, 1.47], [5.727, 6.435, 6.076], [5.186, 9.063, 6.89], [10.222, 4.783, 6.393], [0.748, 7.33, 6.823], [3.314, 0.714, 2.149], [7.488, 1.982, 0.931], [7.974, 5.475, 4.64], [0.826, 2.021, 1.804], [8.453, 2.585, 8.778], [10.171, 0.981, 4.137], [3.293, 5.022, 4.682], [2.027, 10.077, 10.177], [2.104, 2.3, 4.087], [2.178, 6.92, 9.898], [6.307, 1.079, 6.509], [9.278, 3.849, 0.716], [8.644, 9.689, 5.352], [6.965, 8.0, 4.479], [4.037, 0.555, 4.7], [0.646, 2.18, 9.251], [7.883, 3.159, 6.162], [6.962, 4.534, 10.15], [9.098, 7.934, 3.258], [7.652, 10.121, 2.752], [4.298, 9.018, 0.075], [3.776, 6.911, 2.925], [9.783, 6.084, 8.972], [6.992, 9.803, 0.176], [8.236, 7.029, 6.697], [0.189, 2.072, 6.661], [6.115, 7.287, 1.609], [2.91, 8.46, 7.82], [9.977, 3.58, 3.851], [3.695, 1.577, 7.276], [5.801, 3.038, 8.106], [1.347, 9.743, 5.994], [4.513, 5.575, 0.563], [9.436, 0.195, 0.734], [1.174, 9.136, 2.23], [4.38, 6.159, 8.401], [5.7, 5.16, 2.997], [6.518, 7.401, 9.236], [1.334, 6.731, 3.872], [9.375, 0.279, 7.739], [3.121, 7.499, 5.616], [5.334, 3.475, 5.638], [4.314, 1.667, 9.876]], "Si": [[3.531, 1.509, 3.518], [7.188, 6.686, 5.468], [7.962, 3.217, 10.217], [9.789, 1.804, 8.172], [4.294, 2.495, 8.514], [6.406, 2.723, 6.575], [7.919, 0.391, 1.197], [8.135, 9.051, 3.932], [1.893, 8.353, 6.52], [0.557, 2.24, 3.461], [4.945, 6.227, 2.037], [2.863, 6.538, 4.239]]}}, "structure_relaxed_by_dft": {"cubic_cell_side_angstrom": 10.287, "positions_angstrom": {"Al": [[0.462, 7.7, 2.739], [4.786, 4.127, 4.125], [9.033, 4.123, 5.299], [4.529, 7.401, 6.999], [5.966, 8.42, 0.257], [2.735, 8.56, 9.559], [0.616, 6.098, 10.253], [3.638, 0.398, 0.506], [4.689, 0.408, 6.296], [3.133, 5.358, 9.61], [0.609, 3.173, 0.388], [9.797, 6.251, 7.296], [0.826, 0.133, 1.22], [5.842, 5.759, 9.407], [10.142, 0.356, 5.768]], "La": [[7.469, 9.259, 7.575], [8.201, 5.734, 2.197], [2.031, 3.465, 6.386]], "O": [[3.261, 3.816, 8.563], [4.418, 2.788, 3.129], [1.62, 4.601, 0.164], [10.227, 6.523, 1.5], [5.77, 6.433, 6.123], [5.208, 9.077, 6.892], [10.232, 4.777, 6.406], [0.808, 7.288, 6.896], [3.273, 0.696, 2.151], [7.467, 1.982, 0.931], [7.986, 5.483, 4.624], [0.823, 2.03, 1.798], [8.453, 2.528, 8.791], [10.177, 0.937, 4.074], [3.292, 5.027, 4.68], [2.027, 10.092, 10.174], [2.092, 2.287, 4.096], [2.163, 6.934, 9.888], [6.315, 1.104, 6.537], [9.269, 3.844, 0.697], [8.656, 9.687, 5.353], [6.968, 8.013, 4.512], [4.057, 0.589, 4.703], [0.66, 2.207, 9.218], [7.857, 3.224, 6.187], [6.967, 4.522, 10.112], [9.087, 7.947, 3.25], [7.64, 10.126, 2.767], [4.305, 9.03, 0.062], [3.746, 6.902, 2.897], [9.762, 6.079, 8.998], [6.994, 9.799, 0.196], [8.277, 7.027, 6.692], [0.145, 2.033, 6.635], [6.127, 7.288, 1.628], [2.934, 8.495, 7.809], [9.97, 3.557, 3.864], [3.693, 1.596, 7.277], [5.765, 3.088, 8.093], [1.34, 9.693, 5.947], [4.52, 5.605, 0.547], [9.438, 0.207, 0.771], [1.187, 9.114, 2.227], [4.36, 6.154, 8.385], [5.696, 5.163, 2.988], [6.518, 7.379, 9.249], [1.33, 6.756, 3.92], [9.412, 0.224, 7.798], [3.149, 7.5, 5.614], [5.308, 3.449, 5.604], [4.315, 1.692, 9.885]], "Si": [[3.533, 1.517, 3.507], [7.215, 6.692, 5.477], [7.956, 3.198, 10.207], [9.793, 1.763, 8.174], [4.275, 2.511, 8.518], [6.384, 2.746, 6.572], [7.913, 0.399, 1.212], [8.123, 9.058, 3.937], [1.908, 8.337, 6.531], [0.551, 2.227, 3.453], [4.946, 6.236, 2.038], [2.86, 6.537, 4.238]]}}, "run_times": ["a learned potential's quench at 7 K/ps in LAMMPS, 4 melts to a run, 4 runs (397 to 402 atoms): 2,901 to 3,005 s each on 4 vCPUs (Intel Xeon).", "a learned potential's quench of 6 small cells in LAMMPS (81 atoms): 222 s on 4 vCPUs (AMD EPYC).", "r²SCAN relaxation, 6 runs (81 atoms): 28 to 58 s each on 16 vCPUs (Intel Xeon).", "r²SCAN single point, 6 runs (81 atoms): 9 to 14 s each on 16 vCPUs (Intel Xeon).", "HSE06 single point, 6 runs (81 atoms): 19 to 37 s each on 16 vCPUs (Intel Xeon)."]}